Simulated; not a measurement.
{"series": "Ordered monolayers: R–SH → RS* + ½ H₂; bare Re(0001); 5.08 molecules per nm²", "what_changes": "the tail", "about": "These values are gathered from the members' own records, and the series may have further members that aren't given here. A pair of members is compared in the methods that have both. The methods disagree on it if two put it in opposite orders, each by more than any stated margin, and it's otherwise too close to tell if one is within that margin. Signs are counted likewise. A percentage is null where the mean size is within the margin. Agreement between methods doesn't show that they're right.", "quantities": [{"quantity": "the energy of the equation, per molecule, in eV", "methods_and_checks": ["Plane-wave PAW DFT in VASP 6.6.1, at 0 K with no vibrations. rev-vdW-DF2 relaxed the structures, and r²SCAN+rVV10, optB88-vdW and BEEF-vdW are single points on those. These calculations missed our marks against measured monolayers, as their changes of work function are off by 69 to 87%, mostly too negative, and their energies are unchecked. A second, harder search of 55 random layers found a packing over 0.1 eV lower for 3 of them, by up to 0.3 eV (16%). It moved their changes of work function, which depend strongly on the packing, by about 0.14 eV (12%) on average, and by up to 1.6 eV."], "members": [{"member": "R = butyl", "rev-vdW-DF2": -2.23, "r²SCAN+rVV10": -2.34, "optB88-vdW": -2.26, "BEEF-vdW": -1.84}, {"member": "R = phenyl", "rev-vdW-DF2": -2.2, "r²SCAN+rVV10": -2.4, "optB88-vdW": -2.21, "BEEF-vdW": -1.69}, {"member": "R = octyl", "rev-vdW-DF2": -2.53, "r²SCAN+rVV10": -2.64, "optB88-vdW": -2.69, "BEEF-vdW": -2.04}, {"member": "R = dodecyl", "rev-vdW-DF2": -2.83, "r²SCAN+rVV10": -2.95, "optB88-vdW": -3.13, "BEEF-vdW": -2.23}, {"member": "R = octadecyl", "rev-vdW-DF2": -3.29, "r²SCAN+rVV10": -3.4, "optB88-vdW": -3.81, "BEEF-vdW": -2.55}], "agreement": {"margin": 0.1, "all methods": {"on_each_member's_sign": {"agree": 5, "disagree": 0}, "on_each_pair's_order": {"agree": 9, "disagree": 0, "too_close_to_tell": 1}}, "r²SCAN+rVV10 against rev-vdW-DF2": {"on_each_member's_sign": {"agree": 5, "disagree": 0}, "on_each_pair's_order": {"agree": 9, "disagree": 0, "too_close_to_tell": 1}, "mean_difference": -0.13, "mean_absolute_difference_as_percent_of_the_mean_size": 5.0, "mean_absolute_difference_in_changes_between_members_as_percent_of_their_mean_size": 6.8}, "optB88-vdW against rev-vdW-DF2": {"on_each_member's_sign": {"agree": 5, "disagree": 0}, "on_each_pair's_order": {"agree": 9, "disagree": 0, "too_close_to_tell": 1}, "mean_difference": -0.204, "mean_absolute_difference_as_percent_of_the_mean_size": 7.8, "mean_absolute_difference_in_changes_between_members_as_percent_of_their_mean_size": 46.4}, "BEEF-vdW against rev-vdW-DF2": {"on_each_member's_sign": {"agree": 5, "disagree": 0}, "on_each_pair's_order": {"agree": 9, "disagree": 0, "too_close_to_tell": 1}, "mean_difference": 0.546, "mean_absolute_difference_as_percent_of_the_mean_size": 20.9, "mean_absolute_difference_in_changes_between_members_as_percent_of_their_mean_size": 29.1}}}, {"quantity": "the change of work function, in eV", "methods_and_checks": ["Plane-wave PAW DFT in VASP 6.6.1, at 0 K with no vibrations. rev-vdW-DF2 relaxed the structures, and r²SCAN+rVV10, optB88-vdW and BEEF-vdW are single points on those. These calculations missed our marks against measured monolayers, as their changes of work function are off by 69 to 87%, mostly too negative, and their energies are unchecked. A second, harder search of 55 random layers found a packing over 0.1 eV lower for 3 of them, by up to 0.3 eV (16%). It moved their changes of work function, which depend strongly on the packing, by about 0.14 eV (12%) on average, and by up to 1.6 eV."], "members": [{"member": "R = butyl", "rev-vdW-DF2": -1.6, "r²SCAN+rVV10": -1.64, "optB88-vdW": -1.53, "BEEF-vdW": -1.44}, {"member": "R = phenyl", "rev-vdW-DF2": -2.05, "r²SCAN+rVV10": -2.13, "optB88-vdW": -1.98, "BEEF-vdW": -1.9}, {"member": "R = octyl", "rev-vdW-DF2": -1.74, "r²SCAN+rVV10": -1.77, "optB88-vdW": -1.67, "BEEF-vdW": -1.58}, {"member": "R = dodecyl", "rev-vdW-DF2": -1.79, "r²SCAN+rVV10": -1.85, "optB88-vdW": -1.73, "BEEF-vdW": -1.65}, {"member": "R = octadecyl", "rev-vdW-DF2": -1.79, "r²SCAN+rVV10": -1.84, "optB88-vdW": -1.72, "BEEF-vdW": -1.65}], "agreement": {"margin": 0.3, "all methods": {"on_each_member's_sign": {"agree": 5, "disagree": 0}, "on_each_pair's_order": {"agree": 2, "disagree": 0, "too_close_to_tell": 8}}, "r²SCAN+rVV10 against rev-vdW-DF2": {"on_each_member's_sign": {"agree": 5, "disagree": 0}, "on_each_pair's_order": {"agree": 2, "disagree": 0, "too_close_to_tell": 8}, "mean_difference": -0.052, "mean_absolute_difference_as_percent_of_the_mean_size": 2.9, "mean_absolute_difference_in_changes_between_members_as_percent_of_their_mean_size": null}, "optB88-vdW against rev-vdW-DF2": {"on_each_member's_sign": {"agree": 5, "disagree": 0}, "on_each_pair's_order": {"agree": 2, "disagree": 0, "too_close_to_tell": 8}, "mean_difference": 0.068, "mean_absolute_difference_as_percent_of_the_mean_size": 3.8, "mean_absolute_difference_in_changes_between_members_as_percent_of_their_mean_size": null}, "BEEF-vdW against rev-vdW-DF2": {"on_each_member's_sign": {"agree": 5, "disagree": 0}, "on_each_pair's_order": {"agree": 2, "disagree": 0, "too_close_to_tell": 8}, "mean_difference": 0.15, "mean_absolute_difference_as_percent_of_the_mean_size": 8.4, "mean_absolute_difference_in_changes_between_members_as_percent_of_their_mean_size": null}}}]}